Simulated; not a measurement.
{"series": "The size of Pt on a site of Ge in crystals with a gap, at the charge +1", "what_changes": "the host", "about": "These values are gathered from the members' own records, and the series may have further members that aren't given here. A pair of members is compared in the methods that have both. The methods disagree on it if two put it in opposite orders, each by more than any stated margin, and it's otherwise too close to tell if one is within that margin. Signs are counted likewise. A percentage is null where the mean size is within the margin. Agreement between methods doesn't show that they're right.", "quantities": [{"quantity": "the relaxation volume with the Fermi level tied to the conduction band's edge, in Å³", "methods_and_checks": ["Plane-wave PAW DFT, from supercells' stresses, with each method on its own lattice. Against measurements, and as a share of their mean size, HSE06 missed the volumes of 12 dopants in Si, Ge, GaAs and diamond by 20% on average, the pressure shifts of 16 levels in Si, Ge, GaAs and InP by 19%, and the traceless dipoles of 6 defects in Si and diamond by 26%, with every clear sign right. Most of those levels' shifts are largely the band's own. No other host was checked, and so no oxide or nitride."], "members": [{"member": "germanium", "note": "This volume may depend on the supercell."}, {"member": "rutile GeO2", "HSE06": 12.7, "DD-r²SCAN": 12.7, "r²SCAN": 13.1}]}]}